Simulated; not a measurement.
{"series": "Core-level shifts of Y in fluorite CaF₂", "what_changes": "its site, its partner and the charge", "about": "These values are gathered from the members' own records, and the series may have further members that aren't given here. A pair of members is compared in the methods that have both. The methods disagree on it if two put it in opposite orders, each by more than any stated margin, and it's otherwise too close to tell if one is within that margin. Signs are counted likewise. A percentage is null where the mean size is within the margin. Agreement between methods doesn't show that they're right.", "quantities": [{"quantity": "its Y 3d shift, against the line of Y_Ca(+1) in the same crystal, in eV", "methods_and_checks": ["Each is a ΔSCF shift in VASP, with a whole core hole, on r²SCAN's structure in a cell of 120 sites, and is positive for a higher binding energy. A small v is a vacancy. This method missed its lab check: r²SCAN's shifts of hosts' atoms were a mean 56% off those measured for the same bonds at surfaces, at interfaces and in films, mostly too large at charged defects and too small at neutral ones, and its shifts of guests were 89% off. That of Si–H in silicon had the wrong sign, and no metal's line was checked."], "members": [{"member": "Na_Ca–Y_Ca(0)", "note": "The Y has 8 F at 2.22 to 2.30 Å.", "r²SCAN": -0.58, "HSE06": -0.58, "PBEsol": -0.56}, {"member": "O_F–Y_Ca(0)", "note": "The Y has 1 O at 2.09 Å and 7 F at 2.31 to 2.46 Å.", "r²SCAN": -1.68, "HSE06": -1.71, "PBEsol": -1.6}, {"member": "Y_Ca–F_i(0)", "note": "The Y has 9 F at 2.27 to 2.37 Å. A list of an atom's neighbours stops at twelve or fourteen, and may skip mere contacts, so more atoms can lie within its range of lengths.", "r²SCAN": -0.64, "HSE06": -0.64, "PBEsol": -0.64}, {"member": "Y_Ca–H_i(0)", "note": "The Y has 1 H at 2.21 Å and 8 F at 2.28 to 2.40 Å. A list of an atom's neighbours stops at twelve or fourteen, and may skip mere contacts, so more atoms can lie within its range of lengths. With the hole the far atoms feel only part of the charge that they do of a hole in the perfect crystal (75% in PBEsol). So some charge may have fallen towards that hole, or another final state may lie close by, and this shift is less sure.", "r²SCAN": -1.27, "HSE06": -1.31, "PBEsol": -1.25}, {"member": "Y_Ca–v_Ca(-1)", "note": "The Y has 8 F at 2.18 to 2.32 Å.", "r²SCAN": -1.09, "HSE06": -1.1, "PBEsol": -1.07}, {"member": "Y_Ca–v_F(0)", "note": "The Y has 7 F at 2.29 to 2.50 Å. With the hole the far atoms feel only part of the charge that they do of a hole in the perfect crystal (50% in r²SCAN, 50% in HSE06 and 54% in PBEsol). So some charge may have fallen towards that hole, or another final state may lie close by, and this shift is less sure.", "r²SCAN": -2.49, "HSE06": -2.66, "PBEsol": -2.2}], "agreement": {"margin": 0.1, "all methods": {"on_each_member's_sign": {"agree": 6, "disagree": 0}, "on_each_pair's_order": {"agree": 14, "disagree": 0, "too_close_to_tell": 1}}, "HSE06 against r²SCAN": {"on_each_member's_sign": {"agree": 6, "disagree": 0}, "on_each_pair's_order": {"agree": 14, "disagree": 0, "too_close_to_tell": 1}, "mean_difference": -0.0417, "mean_absolute_difference_as_percent_of_the_mean_size": 3.2, "mean_absolute_difference_in_changes_between_members_as_percent_of_their_mean_size": 7.7}, "PBEsol against r²SCAN": {"on_each_member's_sign": {"agree": 6, "disagree": 0}, "on_each_pair's_order": {"agree": 14, "disagree": 0, "too_close_to_tell": 1}, "mean_difference": 0.0717, "mean_absolute_difference_as_percent_of_the_mean_size": 5.5, "mean_absolute_difference_in_changes_between_members_as_percent_of_their_mean_size": 12.7}}}]}